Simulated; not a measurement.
{"material": "P2/c ScNbO₄(010) on R-3m Ge₄As₂Te₇(0001)", "family": "junctions of semiconductors and insulators", "design": {"substrate": "Ge4As2Te7", "film": "ScNbO4", "fit": 1}, "method": "One abrupt interface between two stoichiometric slabs in vacuum, at 0 K, with the film strained to the substrate. Indices are on the axes of each space group's standard setting. Each crystal was relaxed beforehand in r²SCAN+rVV10 in VASP. The learned potential PET-MAD ranked its faces and endings, and with D3 chose the arrangement, and but for magnetic metals and some other magnets set the film's thinning and inner displacements and each slab's far face, which DFT holds as they are. r²SCAN+rVV10 in our DFT code (PAW, 480 eV, dipole correction) relaxed up to 6 Å on each side of the interface, and the same atoms of each slab alone, for up to three pairs of endings. The values are those of the pair with the highest work of separation less the cost of its two cuts, which is the potential's less what the bare slabs gain in DFT. Band edges are those of the unstrained bulk crystals in HSE06, plus any spin–orbit shift, lined up by the atoms' potentials in each slab's middle, and followed to the interface along any field there. The spin–orbit shifts of Ge₄As₂Te₇ are HSE06's own, on that build. They're how far the whole zone's edges move, against the mean potential, when the coupling is turned on. The spin–orbit shifts of ScNbO₄ are from r²SCAN in VASP.", "check_against_measurements": {"summary": "The valence offsets were compared with published measurements on 103 pairs, whatever face was measured, and the conduction offsets on 40, many of them derived from measured gaps. They were 0.91 and 0.93 eV off (root mean square). Half of the valence offsets were within 0.38 eV, but 19 missed by over 1 eV, and the worst by 3.9 eV. Sorted afterwards, those with a face that is said to be made neutral by a partly filled plane, or with a warning of a field, did no better than predicting no change, and those with a gap of over 6 eV were about 1.2 eV off. The work and the dipole are unchecked. About a fifth of the library was added after this comparison: most of its magnets, ordered alloys and semimetals, every crystal of over 24 atoms, and those with Pr, Nd or a noble gas.", "properties": {"valence offset": {"bar": "missed, with a mean error in a change of 0.92 eV, against a bar of 0.35 and 1.76 for predicting no change", "least_change_taken_as_resolved": "0.95 eV"}, "conduction offset": {"bar": "missed, with a mean error in a change of 0.70 eV, against a bar of 0.35 and 1.42 for predicting no change", "least_change_taken_as_resolved": "0.95 eV"}}}, "known_limit": "Our DFT code often warns that a k-mesh, which is shifted off Γ, lacks the crystal's symmetry. For 107 bulk crystals with that warning, the HSE06 gaps were within 0.1 eV of VASP's. Its effect on the slabs is untested.", "warnings": ["Nothing tests how far the two crystals would react in time, or whether this interface could be grown. Other faces, endings or oxygen contents can give very different values."], "caution": "Some of these results are doubtful; see the notes after them.", "substrate": {"formula": "Ge4As2Te7", "space_group": "R-3m", "lattice_lengths_A": [4.142, 4.142, 70.963], "face": "(0001)", "cells_in_the_ending": 1, "outer_planes_before_relaxing": "Te, As at 1.5 Å", "on_the_relaxed_bare_face": "each element's outermost atom lies at a depth of 0.0 Å for Te, 1.5 Å for As and 5.0 Å for Ge", "hse06_gap_eV": 0.12, "r2scan_rvv10_gap_without_spin_orbit_coupling_eV": 0.11, "spin_orbit_coupling_included": true, "bare_ionisation_energy_eV": 4.47, "bare_electron_affinity_eV": 4.35}, "film": {"formula": "ScNbO4", "space_group": "P2/c", "lattice_lengths_A": [4.818, 5.673, 5.089], "face": "(010)", "cells_in_the_ending": 1, "outer_planes_before_relaxing": "O₂, Sc at 0.4 Å, Nb at 1.2 Å, O₂ at 1.6 Å", "on_the_relaxed_bare_face": "each element's outermost atom lies at a depth of 0.0 Å for O, 0.7 Å for Sc and 1.0 Å for Nb", "note": "The lattice lengths are the unstrained crystal's, and the bare levels the strained film's.", "hse06_gap_eV": 5.13, "r2scan_rvv10_gap_without_spin_orbit_coupling_eV": 4.0, "spin_orbit_coupling_included": true, "bare_ionisation_energy_eV": 8.4, "bare_electron_affinity_eV": 3.27}, "fit": "3 cells of ScNbO₄(010) on 5 of Ge₄As₂Te₇(0001), with [10-1] along [10-10], in 74.3 Å² and 209 atoms; the film is strained by +3.5% and −2.4% in the plane and −1.2% along its normal", "values": {"valence_offset_eV": -3.58, "conduction_offset_eV": 1.43, "work_of_separation_J_per_m2": 0.34, "shortest_distance_across_A": 3.11, "interface_dipole_eV": 0.35, "alignment": "straddling (type I), with the lower conduction edge in Ge₄As₂Te₇ and the higher valence edge in Ge₄As₂Te₇"}, "standard_errors": {}, "definitions": {"valence_offset_eV": "The film's valence edge less the substrate's.", "conduction_offset_eV": "The film's conduction edge less the substrate's.", "work_of_separation_J_per_m2": "The energy to part the interface into two relaxed slabs, with the film still strained.", "shortest_distance_across_A": "The shortest distance between an atom of the substrate and one of the film.", "interface_dipole_eV": "How far joining raises the film's levels against the substrate's, from where a common vacuum level puts them."}, "search": ["the learned potential PET-MAD, with D3's dispersion, relaxed 32 placings, and has a work of separation of 0.35 J/m² for this one", "Ge₄As₂Te₇ ends, before relaxing and in one cell of its face, in Te, As at 1.5 Å", "ScNbO₄ ends, before relaxing and in one cell of its face, in O₂, Sc at 0.4 Å, Nb at 1.2 Å, O₂ at 1.6 Å"], "other_endings": [], "bonding": "shortest distance across 3.11 Å (O–Te, the film's atom first); contacts within 1.17 times their covalent radii and 0.7 Å of both atoms' shortest: Sc–Te 1.3 per nm² at 3.59 Å", "structure": {"cell_A": [[0.0, 7.175, 0.0], [-10.356, -3.587, 0.0], [0.0, 0.0, 57.6]], "symbols": "Te As Te Ge Te Ge Te Ge Te Ge Te As Te Te As Te Ge Te Ge Te Ge Te Ge Te As Te Te As Te Ge Te Ge Te Ge Te Ge Te As Te Te As Te Ge Te Ge Te Ge Te Ge Te As Te Te As Te Ge Te Ge Te Ge Te Ge Te As Te O O Sc Nb O O O O Nb Sc O O O O Sc Nb O O O O Nb Sc O O O O Sc Nb O O O O Nb Sc O O O O Sc Nb O O O O Nb Sc O O O O Sc Nb O O O O Nb Sc O O O O Sc Nb O O O O Nb Sc O O O O Sc Nb O O O O Nb Sc O O O O Sc Nb O O O O Nb Sc O O O O Sc Nb O O O O Nb Sc O O O O Sc Nb O O O O Nb Sc O O O O Sc Nb O O O O Nb Sc O O O O Sc Nb O O O O Nb Sc O O", "substrate_atoms": 65, "positions_from_the_learned_potential_A": [[-4.14, 0.0, 6.64], [-8.28, 2.39, 8.17], [-6.21, 1.2, 10.01], [-8.28, 0.0, 11.67], [-8.28, 2.39, 13.47], [-6.21, 1.2, 15.18], [-8.28, -0.0, 16.94], [-8.28, 2.39, 18.7], [-6.21, 1.2, 20.42], [-6.21, 3.59, 22.21], [-8.3, 2.38, 23.85], [-6.21, 1.18, 25.83], [-0.1, 7.13, 27.27], [-10.35, -3.59, 6.64], [-4.14, 2.39, 8.17], [-2.07, 1.2, 10.01], [-4.14, 0.0, 11.67], [-4.14, 2.39, 13.47], [-2.07, 1.2, 15.18], [-4.14, -0.0, 16.94], [-4.14, 2.39, 18.7], [-2.07, 1.2, 20.42], [-2.07, 3.59, 22.21], [-4.15, 2.45, 23.88], [-2.09, 1.21, 25.78], [-6.23, 3.61, 27.24], [-2.07, 3.59, 6.64], [-6.21, -1.2, 8.17], [-4.14, 4.78, 10.01], [-6.21, 3.59, 11.67], [-6.21, -1.2, 13.47], [-4.14, 4.78, 15.18], [-6.21, 3.59, 16.94], [-6.21, -1.2, 18.7], [-4.14, 4.78, 20.42], [-4.14, -0.0, 22.21], [-6.24, -1.21, 23.89], [-4.14, 4.72, 25.69], [-8.17, -0.07, 27.32], [-6.21, 3.59, 6.64], [-10.35, -1.2, 8.17], [-8.28, -2.39, 10.01], [-10.36, -3.59, 11.67], [-10.36, -1.2, 13.47], [-8.28, -2.39, 15.18], [0.0, 0.0, 16.94], [-10.36, -1.2, 18.7], [-8.28, -2.39, 20.42], [-8.28, -0.0, 22.21], [-10.34, -1.2, 23.82], [-8.19, -2.32, 25.74], [-2.11, 3.58, 27.2], [-8.28, 0.0, 6.64], [-2.07, 5.98, 8.17], [-10.35, 1.2, 10.01], [-2.07, 3.59, 11.67], [-2.07, 5.98, 13.47], [0.0, 4.78, 15.18], [-2.07, 3.59, 16.94], [-2.07, 5.98, 18.7], [-0.0, 4.78, 20.42], [-0.0, 7.17, 22.21], [-2.05, 5.94, 23.89], [-0.11, 4.89, 25.7], [-4.1, 0.11, 27.29], [-4.14, 3.53, 50.96], [-7.21, 3.78, 50.96], [-5.67, 0.06, 50.21], [-5.67, 3.65, 49.93], [-5.91, 1.8, 49.31], [-8.89, 1.91, 49.3], [-7.15, 3.72, 48.22], [-4.18, 3.58, 48.23], [-7.39, 1.86, 47.68], [-7.38, -1.73, 47.08], [-8.85, 2.22, 46.56], [-5.92, 1.49, 46.57], [-4.2, 3.26, 45.38], [-7.12, 4.04, 45.38], [-5.66, 0.06, 44.91], [-5.66, 3.65, 44.26], [-5.97, 1.77, 43.77], [-8.8, 1.95, 43.76], [-7.08, 3.74, 42.62], [-4.24, 3.56, 42.62], [-7.39, 1.86, 42.13], [-7.38, -1.73, 41.47], [-8.84, 2.24, 41.0], [-5.93, 1.47, 41.0], [-4.2, 3.26, 39.78], [-7.12, 4.04, 39.78], [-5.66, 0.06, 39.31], [-5.66, 3.65, 38.65], [-5.97, 1.77, 38.16], [-8.8, 1.95, 38.16], [-7.08, 3.74, 37.02], [-4.24, 3.56, 37.02], [-7.39, 1.86, 36.52], [-7.38, -1.73, 35.87], [-8.84, 2.24, 35.4], [-5.93, 1.47, 35.4], [-4.2, 3.28, 34.2], [-7.12, 4.01, 34.19], [-5.65, 0.06, 33.72], [-5.66, 3.66, 33.09], [-5.92, 1.79, 32.54], [-8.85, 1.94, 32.53], [-7.12, 3.74, 31.42], [-4.17, 3.57, 31.43], [-7.38, 1.86, 30.87], [-7.37, -1.71, 30.46], [-8.88, 2.01, 29.79], [-5.86, 1.69, 29.81], [-0.68, -0.06, 50.96], [-3.75, 0.19, 50.96], [-2.22, 3.65, 50.21], [-2.22, 0.06, 49.93], [-2.45, 5.39, 49.31], [-5.43, -1.68, 49.3], [-3.7, 0.13, 48.22], [-0.73, -0.01, 48.23], [-3.94, 5.44, 47.68], [-3.93, 1.86, 47.08], [-5.4, -1.37, 46.56], [-2.47, 5.08, 46.57], [-0.75, 6.85, 45.38], [-3.67, 0.45, 45.38], [-2.21, 3.65, 44.91], [-2.21, 0.06, 44.26], [-2.52, 5.36, 43.77], [-5.35, -1.64, 43.76], [-3.62, 0.15, 42.62], [-0.79, -0.02, 42.62], [-3.93, 5.45, 42.13], [-3.93, 1.86, 41.47], [-5.39, -1.35, 41.0], [-2.47, 5.06, 41.0], [-0.75, 6.85, 39.78], [-3.67, 0.45, 39.78], [-2.21, 3.65, 39.31], [-2.21, 0.06, 38.65], [-2.52, 5.36, 38.16], [-5.35, -1.64, 38.16], [-3.62, 0.15, 37.02], [-0.79, -0.02, 37.02], [-3.93, 5.45, 36.52], [-3.93, 1.86, 35.87], [-5.39, -1.35, 35.4], [-2.47, 5.06, 35.4], [-0.74, 6.87, 34.22], [-3.67, 0.43, 34.22], [-2.21, 3.65, 33.73], [-2.21, 0.06, 33.11], [-2.47, 5.37, 32.57], [-5.38, -1.66, 32.56], [-3.69, 0.12, 31.48], [-0.71, -0.0, 31.49], [-3.91, 5.43, 30.89], [-3.94, 1.82, 30.53], [-5.42, -1.57, 29.81], [-2.38, 5.33, 29.83], [-7.59, -0.06, 50.96], [-0.3, 3.78, 50.96], [-9.12, 3.65, 50.21], [-9.12, 0.06, 49.93], [-9.36, -1.79, 49.31], [-1.98, 1.91, 49.3], [-0.25, 3.72, 48.22], [-7.63, -0.01, 48.23], [-0.48, 1.86, 47.68], [-0.48, 5.44, 47.08], [-1.94, 2.22, 46.56], [-9.37, -2.09, 46.57], [-7.65, -0.32, 45.38], [-0.21, 4.04, 45.38], [-9.11, 3.65, 44.91], [-9.11, 0.06, 44.26], [-9.42, -1.82, 43.77], [-1.9, 1.95, 43.76], [-0.17, 3.74, 42.62], [-7.69, -0.02, 42.62], [-0.48, 1.86, 42.13], [-0.48, 5.44, 41.47], [-1.94, 2.24, 41.0], [-9.38, -2.11, 41.0], [-7.65, -0.32, 39.78], [-0.21, 4.04, 39.78], [-9.11, 3.65, 39.31], [-9.11, 0.06, 38.65], [-9.42, -1.82, 38.16], [-1.9, 1.95, 38.16], [-0.17, 3.74, 37.02], [-7.69, -0.02, 37.02], [-0.48, 1.86, 36.52], [-0.48, 5.44, 35.87], [-1.94, 2.24, 35.4], [-9.38, -2.11, 35.4], [-7.64, -0.3, 34.2], [-0.21, 4.02, 34.2], [-9.12, 3.65, 33.72], [-9.11, 0.06, 33.09], [-9.39, -1.8, 32.57], [-1.95, 1.93, 32.56], [-0.24, 3.73, 31.44], [-7.64, -0.01, 31.43], [-0.48, 1.86, 30.89], [-0.45, 5.48, 30.53], [-2.01, 1.95, 29.83], [-9.33, -1.89, 29.82]], "relaxed_positions_A": [[-4.14, 0.0, 6.64], [-8.28, 2.39, 8.17], [-6.21, 1.2, 10.01], [-8.28, 0.0, 11.67], [-8.28, 2.39, 13.47], [-6.21, 1.2, 15.18], [-8.28, 0.0, 16.94], [-8.28, 2.39, 18.7], [-6.21, 1.2, 20.42], [-6.21, 3.59, 22.21], [-8.29, 2.38, 23.86], [-6.2, 1.19, 25.91], [-0.1, 7.11, 27.29], [-10.35, -3.59, 6.64], [-4.14, 2.39, 8.17], [-2.07, 1.2, 10.01], [-4.14, 0.0, 11.67], [-4.14, 2.39, 13.47], [-2.07, 1.2, 15.18], [-4.14, 0.0, 16.94], [-4.14, 2.39, 18.7], [-2.07, 1.2, 20.42], [-2.07, 3.59, 22.21], [-4.14, 2.44, 23.91], [-2.08, 1.22, 25.84], [-6.24, 3.59, 27.27], [-2.07, 3.59, 6.64], [-6.21, -1.2, 8.17], [-4.14, 4.78, 10.01], [-6.21, 3.59, 11.67], [-6.21, -1.2, 13.47], [-4.14, 4.78, 15.18], [-6.21, 3.59, 16.94], [-6.21, -1.2, 18.7], [-4.14, 4.78, 20.42], [-4.14, 0.0, 22.21], [-6.22, -1.21, 23.93], [-4.12, 4.7, 25.67], [-8.14, -0.1, 27.35], [-6.21, 3.59, 6.64], [-10.35, -1.2, 8.17], [-8.28, -2.39, 10.01], [-10.36, -3.59, 11.67], [-10.36, -1.2, 13.47], [-8.28, -2.39, 15.18], [0.0, 0.0, 16.94], [-10.36, -1.2, 18.7], [-8.28, -2.39, 20.42], [-8.28, 0.0, 22.21], [-10.34, -1.2, 23.83], [-8.16, -2.32, 25.74], [-2.06, 3.59, 27.22], [-8.28, 0.0, 6.64], [-2.07, 5.98, 8.17], [-10.35, 1.2, 10.01], [-2.07, 3.59, 11.67], [-2.07, 5.98, 13.47], [0.0, 4.78, 15.18], [-2.07, 3.59, 16.94], [-2.07, 5.98, 18.7], [0.0, 4.78, 20.42], [0.0, 7.17, 22.21], [-2.07, 5.95, 23.93], [-0.12, 4.9, 25.68], [-4.08, 0.13, 27.34], [-4.15, 3.53, 51.01], [-7.22, 3.77, 51.01], [-5.69, 0.06, 50.26], [-5.68, 3.65, 49.98], [-5.92, 1.8, 49.36], [-8.9, 1.91, 49.35], [-7.17, 3.72, 48.27], [-4.19, 3.58, 48.28], [-7.4, 1.85, 47.73], [-7.4, -1.74, 47.13], [-8.86, 2.21, 46.61], [-5.94, 1.49, 46.61], [-4.21, 3.26, 45.43], [-7.13, 4.03, 45.43], [-5.68, 0.06, 44.96], [-5.67, 3.65, 44.31], [-5.98, 1.76, 43.81], [-8.81, 1.94, 43.81], [-7.09, 3.74, 42.67], [-4.25, 3.56, 42.67], [-7.4, 1.85, 42.18], [-7.4, -1.74, 41.52], [-8.86, 2.24, 41.05], [-5.94, 1.47, 41.05], [-4.21, 3.26, 39.83], [-7.13, 4.03, 39.83], [-5.68, 0.06, 39.36], [-5.67, 3.65, 38.7], [-5.98, 1.76, 38.21], [-8.81, 1.94, 38.21], [-7.09, 3.74, 37.07], [-4.25, 3.56, 37.07], [-7.4, 1.85, 36.57], [-7.4, -1.74, 35.92], [-8.86, 2.24, 35.45], [-5.94, 1.47, 35.45], [-4.21, 3.28, 34.24], [-7.14, 4.02, 34.24], [-5.67, 0.06, 33.74], [-5.68, 3.65, 33.12], [-5.95, 1.78, 32.6], [-8.85, 1.94, 32.6], [-7.13, 3.74, 31.46], [-4.2, 3.56, 31.47], [-7.4, 1.86, 30.91], [-7.39, -1.71, 30.47], [-8.9, 2.01, 29.84], [-5.89, 1.68, 29.86], [-0.7, -0.06, 51.01], [-3.77, 0.18, 51.01], [-2.23, 3.64, 50.26], [-2.23, 0.06, 49.98], [-2.47, 5.38, 49.36], [-5.45, -1.68, 49.35], [-3.71, 0.13, 48.27], [-0.74, -0.01, 48.28], [-3.95, 5.44, 47.73], [-3.95, 1.85, 47.13], [-5.41, -1.37, 46.61], [-2.48, 5.08, 46.61], [-0.76, 6.85, 45.43], [-3.68, 0.44, 45.43], [-2.22, 3.65, 44.96], [-2.22, 0.06, 44.31], [-2.53, 5.35, 43.81], [-5.36, -1.64, 43.81], [-3.64, 0.15, 42.67], [-0.8, -0.03, 42.67], [-3.95, 5.44, 42.18], [-3.95, 1.85, 41.52], [-5.4, -1.35, 41.05], [-2.49, 5.06, 41.05], [-0.76, 6.85, 39.83], [-3.68, 0.44, 39.83], [-2.22, 3.65, 39.36], [-2.22, 0.06, 38.7], [-2.53, 5.35, 38.21], [-5.36, -1.64, 38.21], [-3.64, 0.15, 37.07], [-0.8, -0.03, 37.07], [-3.95, 5.44, 36.57], [-3.95, 1.85, 35.92], [-5.4, -1.35, 35.45], [-2.49, 5.06, 35.45], [-0.76, 6.86, 34.26], [-3.68, 0.43, 34.26], [-2.22, 3.65, 33.75], [-2.22, 0.06, 33.14], [-2.49, 5.36, 32.62], [-5.38, -1.66, 32.61], [-3.69, 0.13, 31.52], [-0.74, -0.02, 31.52], [-3.93, 5.43, 30.92], [-3.95, 1.82, 30.53], [-5.43, -1.57, 29.86], [-2.42, 5.32, 29.87], [-7.6, -0.06, 51.01], [-0.32, 3.77, 51.01], [-9.14, 3.64, 50.26], [-9.14, 0.06, 49.98], [-9.37, -1.79, 49.36], [-2.0, 1.91, 49.35], [-0.26, 3.72, 48.27], [-7.64, -0.01, 48.28], [-0.5, 1.85, 47.73], [-0.49, 5.44, 47.13], [-1.96, 2.21, 46.61], [-9.39, -2.1, 46.61], [-7.67, -0.33, 45.43], [-0.23, 4.03, 45.43], [-9.13, 3.65, 44.96], [-9.13, 0.06, 44.31], [-9.44, -1.82, 43.81], [-1.91, 1.94, 43.81], [-0.19, 3.74, 42.67], [-7.71, -0.03, 42.67], [-0.5, 1.85, 42.18], [-0.5, 5.44, 41.52], [-1.95, 2.24, 41.05], [-9.39, -2.12, 41.05], [-7.67, -0.33, 39.83], [-0.23, 4.03, 39.83], [-9.13, 3.65, 39.36], [-9.13, 0.06, 38.7], [-9.44, -1.82, 38.21], [-1.91, 1.94, 38.21], [-0.19, 3.74, 37.07], [-7.71, -0.03, 37.07], [-0.5, 1.85, 36.57], [-0.5, 5.44, 35.92], [-1.95, 2.24, 35.45], [-9.39, -2.12, 35.45], [-7.66, -0.31, 34.24], [-0.23, 4.02, 34.24], [-9.13, 3.65, 33.74], [-9.12, 0.06, 33.13], [-9.41, -1.8, 32.62], [-1.95, 1.93, 32.62], [-0.23, 3.73, 31.47], [-7.66, -0.03, 31.48], [-0.49, 1.85, 30.93], [-0.48, 5.47, 30.53], [-2.01, 1.97, 29.88], [-9.35, -1.91, 29.86]], "largest_force_eV_per_A": 0.05}, "notes_on_the_results": {"warnings": ["Spin–orbit coupling may close or invert Ge₄As₂Te₇'s gap, so its edges may be out by a few tenths of an eV.", "The comparison with measurements had no search of the whole zone, and took every spin–orbit shift from r²SCAN, so it doesn't test how the edges of Ge₄As₂Te₇ are found here."]}, "run_times": ["structure search with the learned potential PET-MAD and D3 (209 atoms): 580 s on 16 vCPUs (AMD EPYC).", "r²SCAN+rVV10 potentials and edges of a bulk crystal in our DFT code, 2 runs (12 to 13 atoms): 5 to 8 s each on 16 vCPUs (AMD EPYC).", "HSE06 band edges of a bulk crystal in our DFT code, 2 runs (12 to 13 atoms): 7 to 43 s each on 16 vCPUs (AMD EPYC).", "r²SCAN+rVV10 relaxation of a slab in our DFT code, 3 runs (65 to 209 atoms): 58 to 2,004 s each on 16 vCPUs (AMD EPYC).", "r²SCAN+rVV10 single point of a slab in our DFT code, 3 runs (65 to 209 atoms): 44 to 344 s each on 16 vCPUs (AMD EPYC).", "HSE06 band edges of Ge₄As₂Te₇, at listed points and over the zone, in our DFT code (13 atoms): 103 s on 16 vCPUs (AMD EPYC).", "HSE06 band edges of Ge₄As₂Te₇ over the zone, without and with spin–orbit coupling, each started from r²SCAN, in our DFT code (13 atoms): 436 s on 16 vCPUs (Intel Xeon).", "HSE06 band edges of ScNbO₄, at listed points and over the zone, in our DFT code (12 atoms): 12 s on 16 vCPUs (AMD EPYC)."]}